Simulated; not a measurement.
{"step": "CHNH* → HCN* + H*", "face": "η₂-CuAl(001)", "method": "r²SCAN+rVV10 single points in two plane-wave PAW programs, our DFT code and VASP 6.6.1 (at 600 eV, mostly on its GW or hard potentials, with real-space projectors and from a rough start in RPBE), on a saddle and the minima on its two sides, as rev-vdW-DF2 made them from a learned potential's path. They share the slab of 115 atoms, the k-mesh and the smearing. Both values are without spin, so that they can be compared. rev-vdW-DF2 found no moment at the saddle, though r²SCAN may have a lower, magnetic state. The minima needn't be the lowest states of the reactants and products, and a star marks what is adsorbed. This tests the programs, and says nothing of the functional's own error.", "bonded": {"before": "C to 1 Al; N to 1 Al", "top": "C to 1 Al; N to 1 Al; H to 1 Cu", "after": "C to 1 Al; N to 1 Al; H to 1 Al and 1 Cu"}, "top_above_the_minimum_before_it_eV": {"our DFT code": 1.879, "VASP": 1.876, "difference": "0.003 eV, 0.2% of their mean size"}, "top_above_the_minimum_after_it_eV": {"our DFT code": 0.662, "VASP": 0.662, "difference": "0.000 eV, 0.0% of their mean size"}, "run_times": ["r²SCAN+rVV10 single point on a slab in our DFT code, with a search for lower electronic states, 3 runs (119 atoms): 293 to 453 s each on 16 vCPUs (AMD EPYC, Intel Xeon)."]}